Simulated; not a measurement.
{"material": "Fm-3m PbTe(110) on Fd-3m MgAl₂O₄(110)", "family": "junctions of semiconductors and insulators", "design": {"substrate": "MgAl2O4", "film": "PbTe", "fit": 1}, "method": "One abrupt interface between two stoichiometric slabs in vacuum, at 0 K, with the film strained to the substrate. Indices are on the axes of each space group's standard setting. Each crystal was relaxed beforehand in r²SCAN+rVV10 in VASP. The learned potential PET-MAD ranked its faces and endings, and with D3 chose the arrangement, and but for magnetic metals and some other magnets set the film's thinning and inner displacements and each slab's far face, which DFT holds as they are. r²SCAN+rVV10 in our DFT code (PAW, 480 eV, dipole correction) relaxed up to 6 Å on each side of the interface, and the same atoms of each slab alone, for up to three pairs of endings. The values are those of the pair with the highest work of separation less the cost of its two cuts, which is the potential's less what the bare slabs gain in DFT. Band edges are those of the unstrained bulk crystals in HSE06, plus any spin–orbit shift, lined up by the atoms' potentials in each slab's middle, and followed to the interface along any field there. The spin–orbit shifts of PbTe are HSE06's own, on that build. They're how far the whole zone's edges move, against the mean potential, when the coupling is turned on.", "check_against_measurements": {"summary": "The valence offsets were compared with published measurements on 103 pairs, whatever face was measured, and the conduction offsets on 40, many of them derived from measured gaps. They were 0.91 and 0.93 eV off (root mean square). Half of the valence offsets were within 0.38 eV, but 19 missed by over 1 eV, and the worst by 3.9 eV. Sorted afterwards, those with a face that is said to be made neutral by a partly filled plane, or with a warning of a field, did no better than predicting no change, and those with a gap of over 6 eV were about 1.2 eV off. The work and the dipole are unchecked. About a fifth of the library was added after this comparison: most of its magnets, ordered alloys and semimetals, every crystal of over 24 atoms, and those with Pr, Nd or a noble gas.", "properties": {"valence offset": {"bar": "missed, with a mean error in a change of 0.92 eV, against a bar of 0.35 and 1.76 for predicting no change", "least_change_taken_as_resolved": "0.95 eV"}, "conduction offset": {"bar": "missed, with a mean error in a change of 0.70 eV, against a bar of 0.35 and 1.42 for predicting no change", "least_change_taken_as_resolved": "0.95 eV"}}}, "known_limit": "Our DFT code often warns that a k-mesh, which is shifted off Γ, lacks the crystal's symmetry. For 107 bulk crystals with that warning, the HSE06 gaps were within 0.1 eV of VASP's. Its effect on the slabs is untested.", "warnings": ["Nothing tests how far the two crystals would react in time, or whether this interface could be grown. Other faces, endings or oxygen contents can give very different values."], "caution": "Some of these results are doubtful; see the notes after them.", "substrate": {"formula": "MgAl2O4", "space_group": "Fd-3m", "lattice_lengths_A": [8.062, 8.062, 8.062], "face": "(110)", "cells_in_the_ending": 1, "outer_planes_before_relaxing": "AlO, O at 0.3 Å, Mg₂Al₂O₄ at 1.6 Å, Al₂O₂ at 2.9 Å (the cut goes through a plane of Al₂O₂, and leaves it partly filled, with AlO)", "on_the_relaxed_bare_face": "each element's outermost atom lies at a depth of 0.0 Å for O, 0.3 Å for Al and 1.2 Å for Mg", "hse06_gap_eV": 7.27, "r2scan_rvv10_gap_without_spin_orbit_coupling_eV": 6.22, "spin_orbit_coupling_included": false, "bare_ionisation_energy_eV": 8.0, "bare_electron_affinity_eV": 0.73}, "film": {"formula": "PbTe", "space_group": "Fm-3m", "lattice_lengths_A": [6.508, 6.508, 6.508], "face": "(110)", "cells_in_the_ending": 1, "outer_planes_before_relaxing": "PbTe, PbTe at 2.3 Å", "on_the_relaxed_bare_face": "each element's outermost atom lies at a depth of 0.0 Å for Te and 0.2 Å for Pb", "note": "The lattice lengths are the unstrained crystal's, and the bare levels the strained film's.", "hse06_gap_eV": 0.2, "r2scan_rvv10_gap_without_spin_orbit_coupling_eV": 1.03, "spin_orbit_coupling_included": true, "bare_ionisation_energy_eV": 4.77, "bare_electron_affinity_eV": 4.57}, "fit": "3 cells of PbTe(110) on 2 of MgAl₂O₄(110), with [1-1-2] along [001], in 91.9 Å² and 256 atoms; the film is strained by +1.1% and +1.1% in the plane and −0.9% along its normal", "values": {"valence_offset_eV": 3.32, "conduction_offset_eV": -3.75, "work_of_separation_J_per_m2": 0.63, "shortest_distance_across_A": 2.3, "interface_dipole_eV": 0.08, "alignment": "straddling (type I), with the lower conduction edge in PbTe and the higher valence edge in PbTe"}, "standard_errors": {}, "definitions": {"valence_offset_eV": "The film's valence edge less the substrate's.", "conduction_offset_eV": "The film's conduction edge less the substrate's.", "work_of_separation_J_per_m2": "The energy to part the interface into two relaxed slabs, with the film still strained.", "shortest_distance_across_A": "The shortest distance between an atom of the substrate and one of the film.", "interface_dipole_eV": "How far joining raises the film's levels against the substrate's, from where a common vacuum level puts them."}, "search": ["the learned potential PET-MAD, with D3's dispersion, relaxed 32 placings, and has a work of separation of 0.60 J/m² for this one", "MgAl₂O₄ ends, before relaxing and in one cell of its face, in AlO, O at 0.3 Å, Mg₂Al₂O₄ at 1.6 Å, Al₂O₂ at 2.9 Å (the cut goes through a plane of Al₂O₂, and leaves it partly filled, with AlO)", "PbTe ends, before relaxing and in one cell of its face, in PbTe, PbTe at 2.3 Å"], "other_endings": [], "bonding": "shortest distance across 2.30 Å (Pb–O, the film's atom first); contacts within 1.17 times their covalent radii and 0.7 Å of both atoms' shortest: Pb–O 2.2 per nm² at 2.30–2.45 Å, Te–Al 1.1 per nm² at 2.94 Å, Te–Mg 1.1 per nm² at 3.08 Å", "structure": {"cell_A": [[0.0, 8.062, 0.0], [-11.401, 0.0, 0.0], [0.0, 0.0, 56.0]], "symbols": "O Al O Mg Mg Al Al O O O O O O Al Al O O Mg Mg Al Al O O O O O O Al Al O O Mg Mg Al Al O O O O O O Al Al O O Mg Mg Al Al O O O O O O Al Al O O Mg Mg Al Al O O O O O O Al Al O O Mg Mg Al Al O O O O O O Al Al O O Mg Mg Al Al O O O O O Al O O Al O Mg Mg Al Al O O O O O O Al Al O O Mg Mg Al Al O O O O O O Al Al O O Mg Mg Al Al O O O O O O Al Al O O Mg Mg Al Al O O O O O O Al Al O O Mg Mg Al Al O O O O O O Al Al O O Mg Mg Al Al O O O O O O Al Al O O Mg Mg Al Al O O O O O Al O Pb Te Pb Te Pb Te Pb Te Pb Te Pb Te Pb Te Pb Te Pb Te Pb Te Pb Te Pb Te Pb Te Pb Te Pb Te Pb Te Pb Te Pb Te Pb Te Pb Te Pb Te Pb Te Pb Te Pb Te Pb Te Pb Te Pb Te Pb Te Pb Te Pb Te", "substrate_atoms": 196, "positions_from_the_learned_potential_A": [[-2.0, 4.55, 6.81], [-2.69, 3.0, 7.15], [-2.77, 1.2, 7.02], [-2.75, 5.98, 8.01], [-5.92, 4.13, 8.07], [-4.13, 0.89, 8.29], [-1.53, 0.88, 8.44], [-1.49, 2.74, 8.48], [-1.32, 7.2, 8.33], [-4.22, 2.97, 8.08], [-4.3, 7.17, 8.22], [-2.92, 1.15, 9.64], [-5.63, 0.91, 9.35], [-11.34, 6.99, 9.51], [-2.83, 3.04, 9.78], [-2.84, 4.9, 9.76], [-5.7, 5.12, 9.73], [-5.69, 1.99, 11.02], [-2.85, 7.97, 11.12], [-1.41, 5.06, 11.06], [-4.28, 5.05, 11.04], [-4.44, 6.92, 11.05], [-4.14, 3.14, 11.08], [-1.24, 6.94, 11.07], [-1.56, 3.13, 11.13], [-0.0, 5.15, 12.33], [-2.85, 4.93, 12.33], [-2.85, 3.02, 12.48], [-0.0, 7.05, 12.48], [-5.7, 0.9, 12.64], [-2.85, 1.12, 12.64], [-2.85, 6.05, 13.91], [-0.0, 4.03, 13.91], [-4.28, 1.01, 13.91], [-1.43, 1.01, 13.91], [-1.58, 2.91, 13.91], [-1.27, 7.16, 13.91], [-4.12, 2.91, 13.91], [-4.43, 7.16, 13.91], [-2.85, 1.12, 15.18], [-0.0, 0.9, 15.18], [-5.7, 7.05, 15.33], [-2.85, 3.02, 15.33], [-2.85, 4.93, 15.49], [-0.0, 5.15, 15.49], [-0.0, 2.02, 16.76], [-2.85, 0.0, 16.76], [-1.43, 5.04, 16.76], [-4.28, 5.04, 16.76], [-4.43, 6.95, 16.76], [-4.12, 3.13, 16.76], [-1.27, 6.95, 16.76], [-1.58, 3.13, 16.76], [-5.7, 5.15, 18.03], [-2.85, 4.93, 18.03], [-2.85, 3.02, 18.18], [-5.7, 7.05, 18.18], [-0.0, 0.9, 18.34], [-2.85, 1.12, 18.34], [-2.85, 6.05, 19.61], [-5.7, 4.03, 19.61], [-4.28, 1.01, 19.61], [-1.43, 1.01, 19.61], [-1.58, 2.91, 19.61], [-1.27, 7.16, 19.61], [-4.12, 2.91, 19.61], [-4.43, 7.16, 19.61], [-2.85, 1.12, 20.88], [-5.7, 0.9, 20.88], [-5.7, 7.05, 21.03], [-2.85, 3.02, 21.03], [-2.85, 4.93, 21.19], [-5.7, 5.15, 21.19], [-5.7, 2.02, 22.46], [-2.85, 7.98, 22.39], [-1.42, 5.06, 22.47], [-4.28, 5.06, 22.47], [-4.44, 6.92, 22.45], [-4.13, 3.15, 22.41], [-1.24, 6.94, 22.48], [-1.57, 3.14, 22.44], [-5.7, 5.12, 23.78], [-2.85, 4.92, 23.77], [-2.87, 3.06, 23.76], [-5.67, 6.99, 23.98], [-5.67, 0.87, 24.05], [-2.84, 1.17, 23.88], [-2.85, 6.02, 25.51], [-5.9, 4.09, 25.43], [-4.18, 0.91, 25.11], [-1.55, 0.91, 25.15], [-1.53, 2.89, 25.27], [-1.34, 7.21, 25.25], [-4.26, 2.86, 25.18], [-4.34, 7.2, 25.24], [-2.88, 1.19, 26.46], [-2.95, 2.96, 26.37], [-3.02, 4.57, 26.93], [-7.7, 4.55, 6.81], [-8.39, 3.0, 7.15], [-8.47, 1.2, 7.02], [-8.45, 5.98, 8.01], [-0.22, 4.13, 8.07], [-9.83, 0.89, 8.29], [-7.24, 0.88, 8.44], [-7.19, 2.74, 8.48], [-7.02, 7.2, 8.33], [-9.93, 2.97, 8.08], [-10.0, 7.17, 8.22], [-8.62, 1.15, 9.64], [-11.33, 0.91, 9.35], [-5.64, 6.99, 9.51], [-8.53, 3.04, 9.78], [-8.54, 4.9, 9.76], [-11.4, 5.12, 9.73], [-11.39, 1.99, 11.02], [-8.55, 7.97, 11.12], [-7.11, 5.06, 11.06], [-9.98, 5.05, 11.04], [-10.14, 6.92, 11.05], [-9.84, 3.14, 11.08], [-6.94, 6.94, 11.07], [-7.26, 3.13, 11.13], [-5.7, 5.15, 12.33], [-8.55, 4.93, 12.33], [-8.55, 3.02, 12.48], [-5.7, 7.05, 12.48], [0.0, 0.9, 12.64], [-8.55, 1.12, 12.64], [-8.55, 6.05, 13.91], [-5.7, 4.03, 13.91], [-9.98, 1.01, 13.91], [-7.13, 1.01, 13.91], [-7.28, 2.91, 13.91], [-6.97, 7.16, 13.91], [-9.82, 2.91, 13.91], [-10.13, 7.16, 13.91], [-8.55, 1.12, 15.18], [-5.7, 0.9, 15.18], [0.0, 7.05, 15.33], [-8.55, 3.02, 15.33], [-8.55, 4.93, 15.49], [-5.7, 5.15, 15.49], [-5.7, 2.02, 16.76], [-8.55, 0.0, 16.76], [-7.13, 5.04, 16.76], [-9.98, 5.04, 16.76], [-10.13, 6.95, 16.76], [-9.82, 3.13, 16.76], [-6.97, 6.95, 16.76], [-7.28, 3.13, 16.76], [0.0, 5.15, 18.03], [-8.55, 4.93, 18.03], [-8.55, 3.02, 18.18], [0.0, 7.05, 18.18], [-5.7, 0.9, 18.34], [-8.55, 1.12, 18.34], [-8.55, 6.05, 19.61], [0.0, 4.03, 19.61], [-9.98, 1.01, 19.61], [-7.13, 1.01, 19.61], [-7.28, 2.91, 19.61], [-6.97, 7.16, 19.61], [-9.82, 2.91, 19.61], [-10.13, 7.16, 19.61], [-8.55, 1.12, 20.88], [0.0, 0.9, 20.88], [0.0, 7.05, 21.03], [-8.55, 3.02, 21.03], [-8.55, 4.93, 21.19], [0.0, 5.15, 21.19], [-11.4, 1.99, 22.48], [-8.55, 7.96, 22.36], [-7.12, 5.05, 22.45], [-9.98, 5.05, 22.46], [-10.16, 6.93, 22.47], [-9.84, 3.14, 22.43], [-6.95, 6.93, 22.46], [-7.27, 3.14, 22.41], [-11.4, 5.11, 23.8], [-8.54, 4.91, 23.73], [-8.54, 3.03, 23.77], [-11.38, 6.98, 24.03], [-11.38, 0.97, 24.21], [-8.59, 1.11, 23.85], [-8.45, 5.97, 25.39], [-11.34, 4.02, 25.41], [-9.83, 0.9, 25.16], [-7.22, 0.9, 25.04], [-7.19, 2.69, 25.09], [-7.02, 7.25, 25.26], [-9.76, 2.91, 25.26], [-9.99, 7.18, 25.25], [-8.57, 1.16, 26.52], [-8.35, 3.07, 26.5], [-7.53, 4.66, 26.56], [-4.3, 0.64, 49.01], [-2.41, 3.31, 49.19], [-4.3, 4.66, 47.11], [-2.4, 7.35, 46.99], [-4.3, 0.63, 44.57], [-2.4, 3.32, 44.57], [-0.5, 1.97, 42.29], [-2.4, 7.35, 42.29], [-4.3, 0.63, 40.01], [-6.2, 6.0, 40.01], [-4.3, 4.66, 37.73], [-2.4, 7.35, 37.73], [-4.3, 0.63, 35.45], [-2.4, 3.32, 35.45], [-4.3, 4.66, 33.17], [-2.4, 7.35, 33.17], [-4.31, 0.55, 30.79], [-6.37, 6.09, 30.94], [-4.16, 4.89, 28.91], [-2.41, 7.28, 28.81], [-8.1, 3.33, 49.01], [-6.21, 6.0, 49.19], [-8.1, 7.35, 47.11], [-6.2, 1.97, 46.99], [-8.1, 3.32, 44.57], [-6.2, 6.0, 44.57], [-4.3, 4.66, 42.29], [-6.2, 1.97, 42.29], [-8.1, 3.32, 40.01], [-10.0, 0.63, 40.01], [-8.1, 7.35, 37.73], [-6.2, 1.97, 37.73], [-8.1, 3.32, 35.45], [-6.2, 6.0, 35.45], [-8.1, 7.35, 33.17], [-6.2, 1.97, 33.17], [-7.98, 3.31, 30.71], [-9.93, 0.55, 30.6], [-7.9, 7.62, 28.28], [-6.03, 1.98, 28.52], [-0.5, 6.02, 49.01], [-10.01, 0.63, 49.19], [-0.5, 1.97, 47.11], [-10.0, 4.66, 46.99], [-0.5, 6.0, 44.57], [-10.0, 0.63, 44.57], [-8.1, 7.35, 42.29], [-10.0, 4.66, 42.29], [-0.5, 6.0, 40.01], [-2.4, 3.32, 40.01], [-0.5, 1.97, 37.73], [-10.0, 4.66, 37.73], [-0.5, 6.0, 35.45], [-10.0, 0.63, 35.45], [-0.5, 1.97, 33.17], [-10.0, 4.66, 33.17], [-0.49, 5.96, 30.74], [-2.34, 3.21, 30.81], [-0.51, 1.87, 28.77], [-10.29, 4.44, 28.25]], "relaxed_positions_A": [[-2.0, 4.55, 6.81], [-2.69, 3.0, 7.15], [-2.77, 1.2, 7.02], [-2.75, 5.98, 8.01], [-5.92, 4.13, 8.07], [-4.13, 0.89, 8.29], [-1.53, 0.88, 8.44], [-1.49, 2.74, 8.48], [-1.32, 7.2, 8.33], [-4.22, 2.97, 8.08], [-4.3, 7.17, 8.22], [-2.92, 1.15, 9.64], [-5.63, 0.91, 9.35], [-11.34, 6.99, 9.51], [-2.83, 3.04, 9.78], [-2.84, 4.9, 9.76], [-5.7, 5.12, 9.73], [-5.69, 1.99, 11.02], [-2.85, 7.97, 11.12], [-1.41, 5.06, 11.06], [-4.28, 5.05, 11.04], [-4.44, 6.92, 11.05], [-4.14, 3.14, 11.08], [-1.24, 6.94, 11.07], [-1.56, 3.13, 11.13], [0.0, 5.15, 12.33], [-2.85, 4.93, 12.33], [-2.85, 3.02, 12.48], [0.0, 7.05, 12.48], [-5.7, 0.9, 12.64], [-2.85, 1.12, 12.64], [-2.85, 6.05, 13.91], [0.0, 4.03, 13.91], [-4.28, 1.01, 13.91], [-1.43, 1.01, 13.91], [-1.58, 2.91, 13.91], [-1.27, 7.16, 13.91], [-4.12, 2.91, 13.91], [-4.43, 7.16, 13.91], [-2.85, 1.12, 15.18], [0.0, 0.9, 15.18], [-5.7, 7.05, 15.33], [-2.85, 3.02, 15.33], [-2.85, 4.93, 15.49], [0.0, 5.15, 15.49], [0.0, 2.02, 16.76], [-2.85, 0.0, 16.76], [-1.43, 5.04, 16.76], [-4.28, 5.04, 16.76], [-4.43, 6.95, 16.76], [-4.12, 3.13, 16.76], [-1.27, 6.95, 16.76], [-1.58, 3.13, 16.76], [-5.7, 5.15, 18.03], [-2.85, 4.93, 18.03], [-2.85, 3.02, 18.18], [-5.7, 7.05, 18.18], [0.0, 0.9, 18.34], [-2.85, 1.12, 18.34], [-2.85, 6.05, 19.61], [-5.7, 4.03, 19.61], [-4.28, 1.01, 19.61], [-1.43, 1.01, 19.61], [-1.58, 2.91, 19.61], [-1.27, 7.16, 19.61], [-4.12, 2.91, 19.61], [-4.43, 7.16, 19.61], [-2.85, 1.12, 20.88], [-5.7, 0.9, 20.88], [-5.7, 7.05, 21.03], [-2.85, 3.02, 21.03], [-2.85, 4.93, 21.19], [-5.7, 5.15, 21.19], [-5.7, 2.02, 22.47], [-2.85, 7.98, 22.4], [-1.42, 5.06, 22.48], [-4.28, 5.05, 22.47], [-4.44, 6.92, 22.46], [-4.13, 3.15, 22.42], [-1.24, 6.94, 22.47], [-1.57, 3.14, 22.44], [-5.71, 5.12, 23.78], [-2.85, 4.93, 23.77], [-2.87, 3.06, 23.77], [-5.68, 6.99, 24.0], [-5.67, 0.87, 24.06], [-2.84, 1.17, 23.89], [-2.85, 6.02, 25.53], [-5.89, 4.09, 25.46], [-4.18, 0.9, 25.14], [-1.56, 0.9, 25.16], [-1.54, 2.9, 25.26], [-1.34, 7.2, 25.24], [-4.26, 2.86, 25.18], [-4.34, 7.2, 25.24], [-2.87, 1.19, 26.48], [-2.94, 2.96, 26.38], [-3.04, 4.57, 26.93], [-7.7, 4.55, 6.81], [-8.39, 3.0, 7.15], [-8.47, 1.2, 7.02], [-8.45, 5.98, 8.01], [-0.22, 4.13, 8.07], [-9.83, 0.89, 8.29], [-7.24, 0.88, 8.44], [-7.19, 2.74, 8.48], [-7.02, 7.2, 8.33], [-9.93, 2.97, 8.08], [-10.0, 7.17, 8.22], [-8.62, 1.15, 9.64], [-11.33, 0.91, 9.35], [-5.64, 6.99, 9.51], [-8.53, 3.04, 9.78], [-8.54, 4.9, 9.76], [-11.4, 5.12, 9.73], [-11.39, 1.99, 11.02], [-8.55, 7.97, 11.12], [-7.11, 5.06, 11.06], [-9.98, 5.05, 11.04], [-10.14, 6.92, 11.05], [-9.84, 3.14, 11.08], [-6.94, 6.94, 11.07], [-7.26, 3.13, 11.13], [-5.7, 5.15, 12.33], [-8.55, 4.93, 12.33], [-8.55, 3.02, 12.48], [-5.7, 7.05, 12.48], [0.0, 0.9, 12.64], [-8.55, 1.12, 12.64], [-8.55, 6.05, 13.91], [-5.7, 4.03, 13.91], [-9.98, 1.01, 13.91], [-7.13, 1.01, 13.91], [-7.28, 2.91, 13.91], [-6.97, 7.16, 13.91], [-9.82, 2.91, 13.91], [-10.13, 7.16, 13.91], [-8.55, 1.12, 15.18], [-5.7, 0.9, 15.18], [0.0, 7.05, 15.33], [-8.55, 3.02, 15.33], [-8.55, 4.93, 15.49], [-5.7, 5.15, 15.49], [-5.7, 2.02, 16.76], [-8.55, 0.0, 16.76], [-7.13, 5.04, 16.76], [-9.98, 5.04, 16.76], [-10.13, 6.95, 16.76], [-9.82, 3.13, 16.76], [-6.97, 6.95, 16.76], [-7.28, 3.13, 16.76], [0.0, 5.15, 18.03], [-8.55, 4.93, 18.03], [-8.55, 3.02, 18.18], [0.0, 7.05, 18.18], [-5.7, 0.9, 18.34], [-8.55, 1.12, 18.34], [-8.55, 6.05, 19.61], [0.0, 4.03, 19.61], [-9.98, 1.01, 19.61], [-7.13, 1.01, 19.61], [-7.28, 2.91, 19.61], [-6.97, 7.16, 19.61], [-9.82, 2.91, 19.61], [-10.13, 7.16, 19.61], [-8.55, 1.12, 20.88], [0.0, 0.9, 20.88], [0.0, 7.05, 21.03], [-8.55, 3.02, 21.03], [-8.55, 4.93, 21.19], [0.0, 5.15, 21.19], [-11.4, 1.99, 22.49], [-8.55, 7.96, 22.38], [-7.12, 5.05, 22.46], [-9.98, 5.05, 22.47], [-10.16, 6.93, 22.47], [-9.84, 3.13, 22.44], [-6.95, 6.93, 22.47], [-7.27, 3.13, 22.41], [-11.39, 5.11, 23.79], [-8.54, 4.91, 23.73], [-8.54, 3.03, 23.79], [-11.38, 6.98, 24.03], [-11.38, 0.97, 24.21], [-8.59, 1.11, 23.87], [-8.45, 5.97, 25.41], [-11.35, 4.02, 25.41], [-9.83, 0.91, 25.18], [-7.22, 0.91, 25.06], [-7.19, 2.7, 25.11], [-7.02, 7.25, 25.27], [-9.75, 2.92, 25.28], [-10.0, 7.19, 25.26], [-8.57, 1.17, 26.54], [-8.35, 3.08, 26.52], [-7.54, 4.66, 26.58], [-4.31, 0.59, 48.98], [-2.41, 3.26, 49.16], [-4.31, 4.6, 47.09], [-2.41, 7.29, 46.97], [-4.31, 0.57, 44.55], [-2.41, 3.26, 44.55], [-0.51, 1.92, 42.26], [-2.41, 7.29, 42.26], [-4.31, 0.57, 39.98], [-6.21, 5.95, 39.98], [-4.31, 4.6, 37.7], [-2.41, 7.29, 37.7], [-4.31, 0.57, 35.42], [-2.41, 3.26, 35.42], [-4.31, 4.6, 33.14], [-2.41, 7.29, 33.14], [-4.3, 0.53, 30.79], [-6.38, 6.03, 30.94], [-4.15, 4.89, 28.92], [-2.39, 7.27, 28.83], [-8.11, 3.28, 48.98], [-6.22, 5.94, 49.16], [-8.11, 7.29, 47.09], [-6.21, 1.92, 46.97], [-8.11, 3.26, 44.55], [-6.21, 5.95, 44.55], [-4.31, 4.6, 42.26], [-6.21, 1.92, 42.26], [-8.11, 3.26, 39.98], [-10.01, 0.57, 39.98], [-8.11, 7.29, 37.7], [-6.21, 1.92, 37.7], [-8.11, 3.26, 35.42], [-6.21, 5.95, 35.42], [-8.11, 7.29, 33.14], [-6.21, 1.92, 33.14], [-7.99, 3.3, 30.74], [-9.91, 0.52, 30.65], [-7.89, 7.62, 28.26], [-6.02, 1.95, 28.51], [-0.5, 5.96, 48.98], [-10.02, 0.57, 49.16], [-0.51, 1.92, 47.09], [-10.01, 4.6, 46.97], [-0.51, 5.95, 44.55], [-10.01, 0.57, 44.55], [-8.11, 7.29, 42.26], [-10.01, 4.6, 42.26], [-0.51, 5.95, 39.98], [-2.41, 3.26, 39.98], [-0.51, 1.92, 37.7], [-10.01, 4.6, 37.7], [-0.51, 5.95, 35.42], [-10.01, 0.57, 35.42], [-0.51, 1.92, 33.14], [-10.01, 4.6, 33.14], [-0.49, 5.94, 30.76], [-2.35, 3.17, 30.81], [-0.47, 1.83, 28.79], [-10.29, 4.4, 28.28]], "largest_force_eV_per_A": 0.063}, "notes_on_the_results": {"warnings": ["MgAl₂O₄'s bare levels, and so the dipole, are those of its partly filled plane, and may be far from a real surface's. So may the line-up, where the crystals hardly bond.", "Spin–orbit coupling may close or invert PbTe's gap, so its edges may be out by a few tenths of an eV.", "The comparison with measurements had no search of the whole zone, and took every spin–orbit shift from r²SCAN, so it doesn't test how the edges of PbTe are found here."]}, "run_times": ["structure search with the learned potential PET-MAD and D3 (256 atoms): 632 s on 16 vCPUs (Intel Xeon).", "r²SCAN+rVV10 potentials and edges of a bulk crystal in our DFT code, 2 runs (2 to 14 atoms): 4 to 8 s each on 16 vCPUs (AMD EPYC, Intel Xeon).", "HSE06 band edges of a bulk crystal in our DFT code, 2 runs (2 to 14 atoms): 7 to 11 s each on 16 vCPUs (AMD EPYC, Intel Xeon).", "r²SCAN+rVV10 relaxation of a slab in our DFT code, 3 runs (60 to 256 atoms): 31 to 877 s each on 16 vCPUs (Intel Xeon).", "r²SCAN+rVV10 single point of a slab in our DFT code, 3 runs (60 to 256 atoms): 82 to 742 s each on 16 vCPUs (Intel Xeon).", "HSE06 band edges of MgAl₂O₄, at listed points and over the zone, in our DFT code (14 atoms): 17 s on 16 vCPUs (AMD EPYC).", "HSE06 band edges of PbTe, at listed points and over the zone, in our DFT code (2 atoms): 8 s on 16 vCPUs (AMD EPYC).", "HSE06 band edges of PbTe over the zone, without and with spin–orbit coupling, each started from r²SCAN, in our DFT code (2 atoms): 23 s on 16 vCPUs (Intel Xeon)."]}